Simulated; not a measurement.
{"property": "how strain changes a point defect's energies", "host": "fluorite-type CaF2", "formula": "CaF2", "defect": "O on a site of F paired with O on a site of F", "symbol": "O_F–O_F", "method": "Plane-wave PAW DFT, in a supercell of 120 sites with one k-point away from Γ, Gaussian smearing of 0.01 eV and no symmetry, at 0 K and without vibrations, dispersion or spin–orbit coupling. Each charge starts from its own lowest site, structure and spin, which a search of many sites, rebonded shapes and random moves had found in r²SCAN and HSE06, without strain and with an older build. HSE06 relaxed the atoms to 0.005 eV/Å without strain, and to 0.01 at each strain of the series. DD-r²SCAN and r²SCAN each moved the atoms again, without strain. Each method has its own lattice and elastic constants, and its cutoff's middle is 510 eV in HSE06, 570 eV in DD-r²SCAN and 570 eV in r²SCAN. DD-r²SCAN is a dielectric-dependent global hybrid on r²SCAN, whose 45.6% of exact exchange is the inverse of r²SCAN's optical permittivity. G₀W₀ gives only the slope of the host's gap, on r²SCAN's orbitals and lattice and among 4×4×4 k-points. Each relaxed cell was searched for lower electronic states, with an open shell's net spin held. A strained one starts from the unstrained structure and magnetic order, so another form may come lower under strain. Dipoles come from the stress less the perfect supercell's, averaged over the defect's own symmetry. Charged formation energies have Kumagai and Oba's correction, with r²SCAN's static permittivity and its slope in the strain. Their dipoles take the band edge's own slope, in place of the program's estimated offset.", "known_error": "Against measurements, and as a share of their mean size, HSE06 missed the volumes of 12 dopants in Si, Ge, GaAs and diamond by 20% on average, the pressure shifts of 16 levels in Si, Ge, GaAs and InP by 19%, and the traceless dipoles of 6 defects in Si and diamond by 26%, with every clear sign right. Most of those levels' shifts are largely the band's own. No other host was checked, and so no oxide or nitride.", "definitions": "Strain and stress are positive in tension. The conventional cell's a lies along x and its b in the plane of x and y, and tensors are listed as xx, yy, zz, yz, xz and xy. The elastic dipole is minus the formation energy's slope in the strain, with the atoms' chemical potentials fixed. The relaxation volume is that energy's slope in the pressure, where 1 Å³ is 6.24 meV/GPa. It's the crystal's change of volume at a fixed number of sites. An atom's listed neighbours are only its nearest, and may leave out bonds that are over about a tenth longer. A charged defect's values depend on where its electrons go, and have the Fermi level tied to the valence band's top unless they name the conduction band. Where a strain splits either edge, dipoles and slopes take its mean, while the series takes the highest valence state and the lowest conduction one. Under biaxial strain the crystal is a film on the named plane with a free face, and under uniaxial stress a bar along the named direction with free sides, both by linear elasticity. Slopes are for the printed orientation under each equivalent plane or direction. The series takes at each sign the one that lowers the energy most, as if the defect could turn. Each charge is oriented and turned by itself, so the difference of two charges' printed slopes needn't be a level's.", "notes": ["By the search it can also take the charge -2, at which it wasn't strained.", "All the methods share a supercell and k-point that needn't have the host's symmetry. Where an unpaired electron has nearly equal orbitals to choose from, that can pick one or turn the dipole.", "In HSE06 the correction for the charge's images gives +6 Å³ of the relaxation volume of the charge +2, which is less sure for that."], "host_crystal": {"space_group": "Fm-3m", "a_b_c_Å": {"HSE06": [5.468, 5.468, 5.468], "DD-r²SCAN": [5.404, 5.404, 5.404], "r²SCAN": [5.438, 5.438, 5.438]}, "volume_per_atom_Å3": {"HSE06": 13.62, "DD-r²SCAN": 13.15, "r²SCAN": 13.4}, "bulk_modulus_GPa": {"HSE06": 83, "DD-r²SCAN": 95, "r²SCAN": 89}, "elastic_constants_in_HSE06_GPa": {"C11": 165, "C12": 43, "C44": 32}, "band_gap_eV": {"HSE06": 9.34, "DD-r²SCAN": 12.89, "r²SCAN": 8.03}, "gap_under_pressure_meV_per_GPa": {"HSE06": 76.0, "DD-r²SCAN": 70.9, "r²SCAN": 67.1, "G₀W₀": 65.9}, "dipole_to_add_per_unit_charge_for_the_conduction_band_in_HSE06_eV": [6.3, 6.3, 6.3, 0.0, 0.0, 0.0]}, "states": [{"charge": 2, "net_spin_μB": 2, "structure_in_HSE06": {"point_group_within_0.04_Å": "1", "in_words": "One O lies between the sites, with 1 O at 1.20 Å and 2 Ca at 2.46 Å. One O has 1 O at 1.20 Å, and lies 0.38 Å from a site of F, which in the perfect crystal has 4 neighbours at a mean 2.37 Å. A site of F, which in the perfect crystal has 4 neighbours at a mean 2.37 Å, is empty, with 2 Ca at 2.53 Å and 2 Ca at 2.79 to 2.80 Å from its middle. The host's other largest moves are Ca by 0.52 Å and Ca by 0.52 Å. The largest moments, in μB, are 0.96 on O and 0.89 on O.", "nearest_atoms_Å": ["O 0.00 0.00 -1.18", "O 0.00 0.00 0.01", "Ca -1.73 -1.74 -0.18", "Ca 1.73 1.74 -0.17", "Ca -1.46 1.45 2.64", "Ca 1.45 -1.45 2.65"]}, "Bader_charges_and_volumes_in_HSE06": "O -0.05 e and 12.3 Å³; O +0.00 e and 11.0 Å³; the perfect host's Ca +1.71 e and 11.4 Å³; the perfect host's F -0.86 e and 14.6 Å³", "elastic_dipole_eV": {"HSE06": [8.5, 8.4, 8.1, 0.1, 0.1, 3.0], "DD-r²SCAN": [9.2, 9.0, 8.9, 0.1, 0.1, 3.3], "r²SCAN": [8.4, 8.3, 7.7, 0.1, 0.1, 3.0]}, "relaxation_volume_Å3": {"HSE06": 16.1, "DD-r²SCAN": 15.3, "r²SCAN": 14.6}, "relaxation_volume_with_the_Fermi_level_at_the_conduction_band_Å3": {"HSE06": 40.4, "DD-r²SCAN": 38.0, "r²SCAN": 36.1}, "slopes_of_the_formation_energy": {"meV_per_%_of_biaxial_strain": {"(0 0 1)": {"HSE06": -128, "DD-r²SCAN": -131, "r²SCAN": -124}, "(0 1 0)": {"HSE06": -123, "DD-r²SCAN": -130, "r²SCAN": -114}, "(1 0 0)": {"HSE06": -121, "DD-r²SCAN": -128, "r²SCAN": -112}}, "meV_per_%_of_strain_under_uniaxial_stress": {"[1 1 0]": {"HSE06": -77, "DD-r²SCAN": -84, "r²SCAN": -78}, "[1 -1 0]": {"HSE06": 11, "DD-r²SCAN": 11, "r²SCAN": 12}, "[1 0 -1]": {"HSE06": -31, "DD-r²SCAN": -35, "r²SCAN": -29}, "[0 1 1], [1 0 1]": {"HSE06": -33, "DD-r²SCAN": -37, "r²SCAN": -31}, "[0 1 -1]": {"HSE06": -29, "DD-r²SCAN": -34, "r²SCAN": -28}}}}, {"charge": 1, "net_spin_μB": 1, "structure_in_HSE06": {"point_group_within_0.04_Å": "mmm", "in_words": "One O has 1 O at 1.31 Å and 2 Ca at 2.33 Å, and lies 0.70 Å from a site of F, which in the perfect crystal has 4 neighbours at a mean 2.37 Å. One O has 1 O at 1.31 Å and 2 Ca at 2.33 Å, and lies 0.71 Å from a site of F, which in the perfect crystal has 4 neighbours at a mean 2.37 Å. The host's other largest moves are Ca by 0.30 Å and Ca by 0.30 Å. The largest moments, in μB, are 0.47 on O and 0.47 on O.", "nearest_atoms_Å": ["O 0.00 0.00 0.66", "O 0.00 0.00 -0.66", "Ca 1.58 1.58 0.00", "Ca -1.58 -1.58 -0.01"]}, "Bader_charges_and_volumes_in_HSE06": "O -0.42 e and 13.2 Å³; O -0.42 e and 13.2 Å³", "elastic_dipole_eV": {"HSE06": [5.6, 5.6, 1.0, 0.0, 0.0, 1.5], "DD-r²SCAN": [6.0, 6.0, 0.8, 0.0, 0.0, 1.9], "r²SCAN": [5.7, 5.7, 0.8, 0.0, 0.0, 1.7]}, "relaxation_volume_Å3": {"HSE06": 7.8, "DD-r²SCAN": 7.3, "r²SCAN": 7.3}, "relaxation_volume_with_the_Fermi_level_at_the_conduction_band_Å3": {"HSE06": 20.0, "DD-r²SCAN": 18.7, "r²SCAN": 18.0}, "slopes_of_the_formation_energy": {"meV_per_%_of_biaxial_strain": {"(0 0 1)": {"HSE06": -107, "DD-r²SCAN": -116, "r²SCAN": -110}, "(0 1 0), (1 0 0)": {"HSE06": -37, "DD-r²SCAN": -35, "r²SCAN": -33}}, "meV_per_%_of_strain_under_uniaxial_stress": {"[1 1 0]": {"HSE06": -49, "DD-r²SCAN": -60, "r²SCAN": -54}, "[1 -1 0]": {"HSE06": -6, "DD-r²SCAN": -4, "r²SCAN": -5}, "[1 0 -1], [0 1 1], [1 0 1], [0 1 -1]": {"HSE06": -10, "DD-r²SCAN": -10, "r²SCAN": -9}}}}, {"charge": 0, "net_spin_μB": 0, "structure_in_HSE06": {"point_group_within_0.1_Å": "mm2", "in_words": "One O has 1 O at 1.49 Å, 2 Ca at 2.31 Å and 2 Ca at 2.52 to 2.53 Å, and lies 0.39 Å from a site of F, which in the perfect crystal has 4 neighbours at a mean 2.37 Å. One O has 1 O at 1.49 Å and 2 Ca at 2.19 Å, and lies 0.84 Å from a site of F, which in the perfect crystal has 4 neighbours at a mean 2.37 Å.", "nearest_atoms_Å": ["O 0.00 0.75 0.00", "O 0.00 -0.75 0.00", "Ca 1.50 -0.18 -1.50", "Ca -1.50 -0.19 1.50", "Ca -1.36 2.38 -1.35", "Ca 1.36 2.39 1.36"]}, "Bader_charges_and_volumes_in_HSE06": "O -0.82 e and 13.9 Å³; O -0.79 e and 14.9 Å³", "elastic_dipole_eV": {"HSE06": [5.1, -4.4, 5.1, 0.0, -2.2, 0.0], "DD-r²SCAN": [5.2, -5.9, 5.2, 0.0, -2.9, 0.0], "r²SCAN": [5.1, -5.6, 5.1, 0.0, -2.6, 0.0]}, "relaxation_volume_Å3": {"HSE06": 3.7, "DD-r²SCAN": 2.5, "r²SCAN": 2.7}, "slopes_of_the_formation_energy": {"meV_per_%_of_biaxial_strain": {"(0 0 1), (1 0 0)": {"HSE06": 19, "DD-r²SCAN": 37, "r²SCAN": 34}, "(0 1 0)": {"HSE06": -124, "DD-r²SCAN": -137, "r²SCAN": -133}}, "meV_per_%_of_strain_under_uniaxial_stress": {"[1 1 0], [1 -1 0], [0 1 1], [0 1 -1]": {"HSE06": 5, "DD-r²SCAN": 10, "r²SCAN": 9}, "[1 0 -1]": {"HSE06": -65, "DD-r²SCAN": -80, "r²SCAN": -73}, "[1 0 1]": {"HSE06": 0, "DD-r²SCAN": 4, "r²SCAN": 3}}}}], "levels": [{"transition": "(+2/+1)", "above_the_valence_band_eV": {"HSE06": 2.34, "DD-r²SCAN": 4.48, "r²SCAN": 1.25}, "growth_of_its_distance_from_the_valence_band_meV_per_GPa": {"HSE06": -51, "DD-r²SCAN": -50, "r²SCAN": -45}, "growth_of_its_distance_from_the_conduction_band_meV_per_GPa": {"HSE06": 127, "DD-r²SCAN": 121, "r²SCAN": 113}}, {"transition": "(+1/0)", "above_the_valence_band_eV": {"HSE06": 4.35, "DD-r²SCAN": 6.64, "r²SCAN": 3.15}, "growth_of_its_distance_from_the_valence_band_meV_per_GPa": {"HSE06": -26, "DD-r²SCAN": -30, "r²SCAN": -28}, "growth_of_its_distance_from_the_conduction_band_meV_per_GPa": {"HSE06": 102, "DD-r²SCAN": 101, "r²SCAN": 95}}], "agreement_of_the_methods": "Each of the defect's volumes and slopes has 3 methods. Of the 25 that aren't close to zero, they agree on every sign, and their range is a median 12% of the largest size. They agree on the order of the charges' volumes.", "series_in_HSE06": {"hydrostatic_pressure": {"volume_change_%": [-1.5, 0.0, 1.5], "pressure_GPa": [1.3, 0.0, -1.21], "band_gap_eV": [9.437, 9.341, 9.246], "charge_+2": {"change_in_formation_energy_meV": [122, 0, -122], "the_same_at_the_conduction_band_meV": [315, 0, -312], "mean_distance_from_O_to_its_1_nearest_O_Å": [1.195, 1.195, 1.195]}, "charge_+1": {"change_in_formation_energy_meV": [61, 0, -61], "the_same_at_the_conduction_band_meV": [157, 0, -156], "mean_distance_from_O_to_its_1_nearest_O_Å": [1.315, 1.315, 1.315]}, "charge_0": {"change_in_formation_energy_meV": [25, 0, -32], "mean_distance_from_O_to_its_1_nearest_O_Å": [1.496, 1.492, 1.488]}, "(+2/+1)_above_the_valence_band_eV": [2.281, 2.343, 2.404], "(+1/0)_above_the_valence_band_eV": [4.316, 4.352, 4.381]}, "biaxial_strain_on_(0 0 1)_unless_another_is_named": {"strain_%": [-2.0, -1.0, 0.0, 1.0, 2.0], "stress_GPa": [-3.94, -1.91, 0.0, 1.8, 3.49], "volume_change_per_unit_strain": 1.48, "band_gap_eV": [9.45, 9.402, 9.341, 9.188, 9.03], "rise_of_the_valence_top_beyond_its_mean_slope_meV": [63, 29, 0, 56, 113], "charge_+2": {"plane": ["(1 0 0)", "(1 0 0)", null, "(0 0 1)", "(0 0 1)"], "change_in_formation_energy_meV": [342, 174, 0, -18, -47], "the_same_at_the_conduction_band_meV": [561, 296, 0, -324, -668], "mean_distance_from_O_to_its_1_nearest_O_Å": [1.196, 1.195, 1.195, 1.196, 1.196]}, "charge_+1": {"plane": ["(0 1 0)", "(0 1 0)", null, "(0 0 1)", "(0 0 1)"], "change_in_formation_energy_meV": [117, 61, 0, -52, -108], "the_same_at_the_conduction_band_meV": [226, 122, 0, -205, -418], "mean_distance_from_O_to_its_1_nearest_O_Å": [1.314, 1.314, 1.315, 1.315, 1.316]}, "charge_0": {"plane": ["(0 0 1)", "(0 0 1)", null, "(0 1 0)", "(0 1 0)"], "change_in_formation_energy_meV": [-70, -31, 0, -125, -251], "mean_distance_from_O_to_its_1_nearest_O_Å": [1.494, 1.496, 1.492, 1.495, 1.496]}, "(+2/+1)_above_the_valence_band_eV": [2.117, 2.23, 2.343, 2.309, 2.282], "(+1/0)_above_the_valence_band_eV": [4.165, 4.26, 4.352, 4.279, 4.209]}, "uniaxial_stress_along_[1 1 0]_unless_another_is_named": {"strain_%": [-1.0, 0.0, 1.0], "stress_GPa": [-0.98, 0.0, 0.94], "volume_change_per_unit_strain": 0.38, "band_gap_eV": [9.358, 9.341, 9.302], "rise_of_the_valence_top_beyond_its_mean_slope_meV": [7, 0, 14], "charge_+2": {"direction": ["[1 -1 0]", null, "[1 1 0]"], "change_in_formation_energy_meV": [2, 0, -47], "the_same_at_the_conduction_band_meV": [37, 0, -125], "mean_distance_from_O_to_its_1_nearest_O_Å": [1.195, 1.195, 1.195]}, "charge_+1": {"direction": ["[1 -1 0]", null, "[1 1 0]"], "change_in_formation_energy_meV": [13, 0, -34], "the_same_at_the_conduction_band_meV": [31, 0, -73], "mean_distance_from_O_to_its_1_nearest_O_Å": [1.315, 1.315, 1.315]}, "charge_0": {"direction": ["[1 1 0]", null, "[1 0 -1]"], "change_in_formation_energy_meV": [-6, 0, -64], "mean_distance_from_O_to_its_1_nearest_O_Å": [1.494, 1.492, 1.494]}, "(+2/+1)_above_the_valence_band_eV": [2.354, 2.343, 2.356], "(+1/0)_above_the_valence_band_eV": [4.333, 4.352, 4.322]}}, "run_times": ["HSE06 relaxation and search for lower states of the perfect supercell, in the DFT code (120 atoms): 22 s on one H200.", "HSE06 relaxation and search for lower states, in the DFT code, 3 runs (120 atoms): 25 to 28 s each on one H100.", "HSE06 relaxations and searches for lower states under strain of the perfect supercell, in the DFT code, 7 runs (120 atoms): 34 to 66 s each on one H200.", "HSE06 relaxations and searches for lower states under strain, in the DFT code, 3 runs (120 atoms): 144 to 148 s each on one H100.", "DD-r²SCAN relaxation and search for lower states of the perfect supercell, in the DFT code (120 atoms): 37 s on one H200.", "DD-r²SCAN relaxation and search for lower states, in the DFT code, 3 runs (120 atoms): 38 to 46 s each on one H100.", "r²SCAN relaxation and search for lower states of the perfect supercell, in the DFT code (120 atoms): 142 s on 8 vCPUs (AMD EPYC).", "r²SCAN relaxation and search for lower states, in the DFT code, 3 runs (120 atoms): 290 to 346 s each on 8 vCPUs (AMD EPYC, Intel Xeon)."]}